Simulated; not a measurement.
{"reaction": "BH2Br + SiH4 → BH3 + SiH3Br", "what": "Exchange of ligands in the gas: Br on B changes places with H on the Si of SiH4.", "about": "One reaction of two uncharged molecules in the gas. The first is a precursor for atomic layer or chemical vapour deposition, a fragment of one or the product of its earlier exchanges, and the other a co-reactant, etchant, by-product or radical that it may meet. Such reactions run where doses overlap, and are only analogues of those on a surface. The reaction was listed by rule, so the same pair may react faster in another way, and its molecules may never have been made. Each is taken as a monomer, though some, such as BH3 and many of Al's, dimerise. Formulas show which atoms are joined, and no multiple bonds.", "method": {"program": "PySCF 2.15.1, in Gaussian basis sets with density fitting. Elements beyond Kr have scalar-relativistic core potentials, and lighter ones no relativity.", "search": "The learned potential OrbMol-v2 searched each molecule's shapes, conformers and spins. It sought the path from random guesses with the bonds half made, and by drawing the free molecules together, and followed each saddle down on both sides. Isomers of one complex are taken to interconvert freely.", "structures": "The lowest few forms of each molecule and the lowest path's saddles were relaxed in ωB97X-D3(BJ), in def2-TZVP with def2-SVP on C and H. So were that path's intermediates, and the reactants' complex and the deepest one where the potential binds them by over 34 kJ/mol, in one whole spin. That functional also gave the harmonic vibrations (by finite differences), the dipoles, the Mayer bond orders and the Hirshfeld charges, whose free atoms are spherical, spin-restricted Hartree–Fock ones.", "energies": "Single points on those structures in def2-TZVPD, with no counterpoise correction. ωB97M-V is the main method, and each molecule has the spin that is lowest in it. Open shells are unrestricted, and so is a singlet saddle, pair's complex or molecule with a partly filled d shell, where ωB97X-D3(BJ) finds that lower. Those states were tested for stability only in that functional, from which the others start. The d⁰ molecules of Cr, Ru and Os were tested too, unless a doubt says otherwise, but are taken as open shells only where all four functionals prefer that by 8 kJ/mol or more, since exact exchange favours it. Other singlet molecules are restricted and untested. r²SCAN has no exact exchange, and usually puts barriers too low. Spin–orbit coupling is left out, but for the levels of free O, OH and halogen atoms, which are from separate first-order PBE0 runs in our DFT code.", "CCSD(T)": "On restricted Hartree–Fock orbitals with a frozen core, in def2-TZVPP, plus MP2's change on going to def2-QZVPP. It isn't extrapolated to a complete basis. Transition metals' outer s and p shells, and the d shells of Ga to Br and In to I, are correlated in these valence bases with no counterpoise correction, which overbinds their saddles and complexes (by up to 26 kJ/mol, or 39%, in a few tests in MP2).", "thermal_terms": "Ideal gases at 1 bar, of rigid rotors with unscaled harmonic vibrations, each in one conformer. The entropy of modes under about 100 cm⁻¹ is damped by Grimme's formula. All the methods share these terms.", "rates": "Transition-state theory from the free reactants over each saddle, with Eckart's tunnelling. That is in series with their meeting, as hard spheres 5 Å across, and with the products' parting, by detailed balance with such a meeting (or for a single product, with its falling apart at kT/h). They're forward rates, in the limit of high pressure, with any complex in a steady state. An error of 10 kJ/mol changes one eightfold at 300 °C. The shared entropies' error can be tenfold too, and isn't in the spread."}, "known_errors": ["Against measurements on small molecules, ωB97M-V missed three of our five marks. Its reaction enthalpies are off by 7 kJ/mol on average (8%) in 27 cases with no transition metal, which passed, and by 20 (24%) in 14 with one, which missed. Its 16 rates of abstraction are off threefold on average, which passed. Its 12 other rates are off twentyfold, and their changes between like cases by 106%, which missed. The worst are its only two of transition metals: Ti(NMe2)4 with NH3 is ten million times too slow, for no known reason, and Fe(CO)4 with H2, which changes spin, 20,000 times too fast. Its 20 activation energies are off by 7 kJ/mol (42%), which missed. In that order CCSD(T), which lacks that Ti case, is off by 6%, 16%, elevenfold, eightfold and 21%. Four more cases have no calculated rate. Nearly all the rates are of silanes and germanes, and none is of Mo, W, Ru, Rh or Ir, nor of an exchange between centres, a silylation, an addition to an oxo or a transfer of O.", "In 47 random cases with a rate, most of them small, a separate search from other random starts gave one over ten times higher in 1 (2%), by 300,000 times, and over ten times lower in 2.", "DFT refines only the potential's lowest saddle for a stage, unless that fails. "], "molecules": {"BH2Br": {"spin": "singlet", "reacting_bonds": ["B–Br 1.89 Å, order 1.34"], "charges_e": ["B +0.15"], "dipole_D": 0.66, "symmetry_number": 2}, "SiH4": {"spin": "singlet", "reacting_bonds": ["Si–H 1.48 Å, order 0.96"], "charges_e": ["Si +0.29"], "dipole_D": 0.0, "symmetry_number": 12}, "BH3": {"spin": "singlet", "reacting_bonds": ["B–H 1.20 Å, order 0.98"], "charges_e": ["B +0.18"], "dipole_D": 0.0, "symmetry_number": 6}, "SiH3Br": {"spin": "singlet", "reacting_bonds": ["Si–Br 2.21 Å, order 1.13"], "charges_e": ["Si +0.31"], "dipole_D": 1.37, "symmetry_number": 3}}, "reaction_enthalpy_at_298_K_kJ_mol": {"ωB97M-V": 4.4, "PW6B95-D3(BJ)": 7.9, "PBE0-D3(BJ)": 8.1, "r²SCAN-D4": 9.3, "CCSD(T)": 7.2, "range": "4.9 kJ/mol, of values near zero", "signs": "agree"}, "of_which_zero_point_kJ_mol": 0.3, "reaction_entropy_at_298_K_J_mol_K": 0.2, "ωB97M-V_reaction_free_energy_at_1_bar_kJ_mol": {"100 °C": 4.3, "200 °C": 4.2, "300 °C": 4.0, "400 °C": 3.8}, "paths": [{"whole_spin": "singlet", "tries": 192, "path": "The lowest found. A lower one may exist.", "stages": [{"saddle_between": "the reactants' complex and the products' complex, by descents in DFT", "imaginary_mode_cm-1": "314i", "enthalpy_over_the_free_reactants_at_298_K_kJ_mol": {"ωB97M-V": 46.8, "PW6B95-D3(BJ)": 36.3, "PBE0-D3(BJ)": 30.0, "r²SCAN-D4": 36.0, "CCSD(T)": 56.5, "range": "26.5 kJ/mol, 64% of their mean size", "signs": "agree"}, "of_which_zero_point_kJ_mol": 14.3, "entropy_at_298_K_J_mol_K": -138.0, "parting": ["B–Br 2.12 Å, order 0.75", "Si–H 1.83 Å, order 0.32"], "forming": ["B–H 1.25 Å, order 0.63", "Si–Br 2.46 Å, order 0.66"], "other_bonds_between_the_two": ["B–Si 2.38 Å, order 0.26"], "charge_on_the_first_reactants_atoms_e": -0.11, "structure_Å": "B 0.00 0.00 0.00; H 0.29 -0.03 -1.16; H -1.15 -0.09 0.33; Br 1.06 -1.54 1.00; Si 0.61 0.55 2.23; H 1.98 1.11 2.24; H 0.58 1.00 0.46; H 0.36 -0.27 3.44; H -0.43 1.61 2.31"}]}], "rates": {"°C": [100, 200, 300, 400], "log10_rate_constant_cm3_per_molecule_and_s": {"ωB97M-V": [-20.1, -18.6, -17.5, -16.7], "PW6B95-D3(BJ)": [-18.7, -17.4, -16.6, -15.9], "PBE0-D3(BJ)": [-17.8, -16.7, -16.0, -15.4], "r²SCAN-D4": [-18.6, -17.4, -16.5, -15.9], "CCSD(T)": [-21.5, -19.6, -18.4, -17.5], "range": [3.7, 2.9, 2.4, 2.1]}, "ωB97M-V_log10_chance_per_collision": [-10.8, -9.3, -8.3, -7.5], "ωB97M-V_limited_at_300_°C_by": "a saddle", "ωB97M-V_tunnelling_factor_at_the_highest_saddle": [1.1, 1.0, 1.0, 1.0]}, "run_times": ["search over shapes, conformers and spins, with the learned potential OrbMol-v2, 4 runs (4 to 5 atoms): 12 to 15 s each on 4 vCPUs (AMD EPYC, Intel Xeon).", "ωB97X-D3(BJ) relaxations and vibrations, and single points in four functionals, in PySCF, 4 runs (4 to 5 atoms): 14 to 60 s each on 4 vCPUs (AMD EPYC).", "search for a reaction's path, with the learned potential OrbMol-v2, 2 runs (9 atoms): 140 to 148 s each on 16 vCPUs (AMD EPYC, Intel Xeon).", "ωB97X-D3(BJ) saddle search and vibrations, and single points in four functionals, in PySCF (9 atoms): 381 s on 4 vCPUs (AMD EPYC).", "CCSD(T) in a triple-zeta basis, and MP2 in that and a quadruple-zeta one, in PySCF (9 atoms): 271 s on 8 vCPUs (Intel Xeon).", "CCSD(T) in a triple-zeta basis, and MP2 in that and a quadruple-zeta one, in PySCF, 4 runs (4 to 5 atoms): 5 to 48 s each on 4 vCPUs (AMD EPYC)."]}